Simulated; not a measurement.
{"material": "F-43m TbNiSb(110) on Fdd2 Ba₃P₄(100)", "family": "junctions of semiconductors and insulators", "design": {"substrate": "Ba3P4", "film": "TbNiSb", "fit": 1}, "method": "One abrupt interface between two stoichiometric slabs in vacuum, at 0 K, with the film strained to the substrate. Indices are on the axes of each space group's standard setting. Each crystal was relaxed beforehand in r²SCAN+rVV10 in VASP. The learned potential PET-MAD ranked its faces and endings, and with D3 chose the arrangement, and but for magnetic metals and some other magnets set the film's thinning and inner displacements and each slab's far face, which DFT holds as they are. r²SCAN+rVV10 in our DFT code (PAW, 480 eV, dipole correction) relaxed up to 6 Å on each side of the interface, and the same atoms of each slab alone, for up to three pairs of endings. The values are those of the pair with the highest work of separation less the cost of its two cuts, which is the potential's less what the bare slabs gain in DFT. That pair's bare substrate is then looked up in a table, made once beforehand, of the slabs that this library's calculations relaxed for the same cut of that face. The lowest in the same cell and on the same k-mesh is taken, unless one on another mesh, or in a smaller cell that tiles this one, is clearly lower. Any with more paired anions is passed over. The table's slab is run as it stands, in this cell and on this k-mesh, and here it's 0.37 J/m² lower than the search's own. So the work of separation, the substrate's bare levels and the dipole are that slab's. The bare film is the search's own, and may not be its lowest. The field that carries the joined cell's band edges to the interface is still fitted with the search's own slab. Band edges are those of the unstrained bulk crystals in HSE06, plus any spin–orbit shift, lined up by the atoms' potentials in each slab's middle, and followed to the interface along any field there. The spin–orbit shifts of Ba₃P₄ and TbNiSb are from r²SCAN in VASP.", "check_against_measurements": {"summary": "The valence offsets were compared with published measurements on 103 pairs, whatever face was measured, and the conduction offsets on 40, many of them derived from measured gaps. They were 0.91 and 0.93 eV off (root mean square). Half of the valence offsets were within 0.38 eV, but 19 missed by over 1 eV, and the worst by 3.9 eV. Sorted afterwards, those with a face that is said to be made neutral by a partly filled plane, or with a warning of a field, did no better than predicting no change, and those with a gap of over 6 eV were about 1.2 eV off. The work and the dipole are unchecked. About a fifth of the library was added after this comparison: most of its magnets, ordered alloys and semimetals, every crystal of over 24 atoms, and those with Pr, Nd or a noble gas.", "properties": {"valence offset": {"bar": "missed, with a mean error in a change of 0.92 eV, against a bar of 0.35 and 1.76 for predicting no change", "least_change_taken_as_resolved": "0.95 eV"}, "conduction offset": {"bar": "missed, with a mean error in a change of 0.70 eV, against a bar of 0.35 and 1.42 for predicting no change", "least_change_taken_as_resolved": "0.95 eV"}}}, "known_limit": "Where our DFT code holds a lanthanide's 4f shell in the core, it uses pslibrary's PAW files with an added f projector. That projector was set by agreement with VASP, so a repeat in VASP isn't wholly independent. Our DFT code often warns that a k-mesh, which is shifted off Γ, lacks the crystal's symmetry. For 107 bulk crystals with that warning, the HSE06 gaps were within 0.1 eV of VASP's. Its effect on the slabs is untested.", "warnings": ["The 4f electrons of Tb are held in the core, as for a trivalent atom, by pslibrary's PAW files with an added f projector that was set by agreement with VASP.", "Nothing tests how far the two crystals would react in time, or whether this interface could be grown. Other faces, endings or oxygen contents can give very different values."], "caution": "Some of these results are doubtful; see the notes after them.", "substrate": {"formula": "Ba3P4", "space_group": "Fdd2", "lattice_lengths_A": [14.824, 18.217, 6.184], "face": "(100)", "cells_in_the_ending": 1, "outer_planes_before_relaxing": "P, P at 1.1 Å, Ba₃ at 2.3 Å (the cut goes through a plane of P₂, and leaves it partly filled, with P)", "on_the_relaxed_bare_face": "each element's outermost atom lies at a depth of 0.0 Å for P and 0.9 Å for Ba", "hse06_gap_eV": 1.07, "r2scan_rvv10_gap_without_spin_orbit_coupling_eV": 0.64, "spin_orbit_coupling_included": true, "bare_ionisation_energy_eV": 3.2, "bare_electron_affinity_eV": 2.13}, "film": {"formula": "TbNiSb", "space_group": "F-43m", "lattice_lengths_A": [6.316, 6.316, 6.316], "face": "(110)", "cells_in_the_ending": 1, "outer_planes_before_relaxing": "TbNiSb, TbNiSb at 2.2 Å", "on_the_relaxed_bare_face": "each element's outermost atom lies at a depth of 0.0 Å for Sb, 0.1 Å for Tb and 0.3 Å for Ni", "note": "The lattice lengths are the unstrained crystal's, and the bare levels the strained film's.", "hse06_gap_eV": 0.45, "r2scan_rvv10_gap_without_spin_orbit_coupling_eV": 0.43, "spin_orbit_coupling_included": true, "bare_ionisation_energy_eV": 3.89, "bare_electron_affinity_eV": 3.44}, "fit": "4 cells of TbNiSb(110) on 2 of Ba₃P₄(100), with [001] along [001], in 112.7 Å² and 204 atoms; the film is strained by +2.0% and −2.1% in the plane and −0.1% along its normal", "values": {"valence_offset_eV": 0.44, "conduction_offset_eV": -0.18, "work_of_separation_J_per_m2": 1.08, "shortest_distance_across_A": 2.21, "interface_dipole_eV": 1.13, "alignment": "straddling (type I), with the lower conduction edge in TbNiSb and the higher valence edge in TbNiSb"}, "standard_errors": {}, "definitions": {"valence_offset_eV": "The film's valence edge less the substrate's.", "conduction_offset_eV": "The film's conduction edge less the substrate's.", "work_of_separation_J_per_m2": "The energy to part the interface into two relaxed slabs, with the film still strained.", "shortest_distance_across_A": "The shortest distance between an atom of the substrate and one of the film.", "interface_dipole_eV": "How far joining raises the film's levels against the substrate's, from where a common vacuum level puts them."}, "search": ["the learned potential PET-MAD, with D3's dispersion, relaxed 32 placings, and has a work of separation of 1.54 J/m² for this one, against its own bare slabs", "Ba₃P₄ ends, before relaxing and in one cell of its face, in P, P at 1.1 Å, Ba₃ at 2.3 Å (the cut goes through a plane of P₂, and leaves it partly filled, with P)", "TbNiSb ends, before relaxing and in one cell of its face, in TbNiSb, TbNiSb at 2.2 Å", "the potential has no spin, and was given Y in place of Tb"], "other_endings": [], "bonding": "shortest distance across 2.21 Å (Ni–P, the film's atom first); contacts within 1.17 times their covalent radii and 0.7 Å of both atoms' shortest: Ni–P 1.8 per nm² at 2.21 Å, Tb–P 4.4 per nm² at 2.67–3.01 Å, Ni–Ba 0.9 per nm² at 3.19 Å, Sb–Ba 7.1 per nm² at 3.40–4.03 Å", "structure": {"cell_A": [[6.184, 0.0, 0.0], [0.0, 18.217, 0.0], [0.0, 0.0, 57.6]], "symbols": "P P Ba Ba Ba P P P P Ba Ba Ba P P P P Ba Ba Ba P P P P Ba Ba Ba P P P P Ba Ba Ba P P P P Ba Ba Ba P P P P Ba Ba Ba P P P P Ba Ba Ba P P P P Ba Ba Ba P P P P Ba Ba Ba P P P P Ba Ba Ba P P P P Ba Ba Ba P P Tb Ni Sb Tb Ni Sb Tb Ni Sb Tb Ni Sb Tb Ni Sb Tb Ni Sb Tb Ni Sb Tb Ni Sb Tb Ni Sb Tb Ni Sb Tb Ni Sb Tb Ni Sb Tb Ni Sb Tb Ni Sb Tb Ni Sb Tb Ni Sb Tb Ni Sb Tb Ni Sb Tb Ni Sb Tb Ni Sb Tb Ni Sb Tb Ni Sb Tb Ni Sb Tb Ni Sb Tb Ni Sb Tb Ni Sb Tb Ni Sb Tb Ni Sb Tb Ni Sb Tb Ni Sb Tb Ni Sb Tb Ni Sb Tb Ni Sb Tb Ni Sb Tb Ni Sb Tb Ni Sb Tb Ni Sb Tb Ni Sb Tb Ni Sb Tb Ni Sb", "substrate_atoms": 84, "positions_from_the_learned_potential_A": [[4.9, 2.94, 6.74], [5.08, 4.74, 7.87], [5.09, 7.51, 8.97], [2.02, 3.93, 8.06], [4.99, 1.71, 9.42], [4.45, 4.7, 10.15], [1.82, 1.35, 10.28], [2.81, 6.13, 10.65], [3.12, 0.0, 11.48], [0.05, 5.98, 12.49], [0.0, 0.0, 12.59], [3.15, 3.08, 12.66], [6.15, 9.05, 13.74], [0.13, 3.16, 14.02], [4.77, 7.72, 14.86], [1.51, 4.5, 15.14], [1.6, 7.63, 16.21], [4.64, 4.55, 16.29], [1.6, 1.48, 16.37], [1.51, 4.61, 17.45], [4.77, 1.39, 17.73], [0.13, 5.95, 18.56], [6.15, 0.06, 18.84], [3.15, 6.03, 19.92], [3.1, 0.0, 20.0], [0.05, 3.08, 20.08], [3.05, 9.05, 21.15], [3.22, 3.16, 21.43], [1.68, 7.72, 22.27], [4.6, 4.5, 22.55], [4.66, 7.63, 23.64], [1.57, 4.62, 23.62], [4.6, 1.48, 23.75], [4.66, 4.49, 24.82], [1.39, 1.74, 25.26], [3.35, 5.8, 26.02], [2.77, 0.25, 26.1], [0.32, 5.58, 27.12], [5.91, 18.16, 27.29], [3.43, 3.03, 27.77], [1.34, 9.55, 27.71], [1.25, 7.83, 29.06], [1.81, 12.05, 6.74], [1.99, 13.85, 7.87], [2.0, 16.62, 8.97], [5.11, 13.04, 8.06], [1.9, 10.82, 9.42], [1.36, 13.8, 10.15], [4.91, 10.46, 10.28], [5.9, 15.24, 10.65], [0.03, 9.11, 11.48], [3.15, 15.08, 12.49], [3.1, 9.11, 12.59], [0.05, 12.19, 12.66], [3.05, 18.16, 13.74], [3.22, 12.27, 14.02], [1.68, 16.82, 14.86], [4.6, 13.61, 15.14], [4.69, 16.74, 16.21], [1.55, 13.66, 16.29], [4.69, 10.59, 16.37], [4.6, 13.72, 17.45], [1.68, 10.5, 17.73], [3.22, 15.06, 18.56], [3.05, 9.16, 18.84], [0.05, 15.14, 19.92], [0.0, 9.11, 20.0], [3.15, 12.19, 20.08], [6.15, 18.16, 21.15], [0.13, 12.27, 21.43], [4.77, 16.82, 22.27], [1.51, 13.61, 22.55], [1.54, 16.77, 23.59], [4.64, 13.54, 23.71], [1.73, 10.58, 23.86], [1.51, 13.72, 24.85], [4.74, 10.46, 25.38], [0.11, 15.02, 25.98], [0.13, 9.01, 25.95], [3.17, 15.26, 27.13], [4.2, 8.25, 28.09], [5.84, 12.23, 27.76], [2.87, 18.18, 28.3], [1.52, 16.74, 29.18], [4.71, 3.33, 50.8], [3.05, 1.05, 50.63], [1.63, 3.33, 50.86], [1.57, 1.05, 48.56], [0.02, 3.33, 48.57], [4.68, 1.06, 48.58], [4.67, 3.33, 46.34], [3.14, 1.06, 46.34], [1.58, 3.33, 46.34], [1.58, 1.06, 44.11], [0.04, 3.33, 44.11], [4.68, 1.06, 44.11], [4.67, 3.33, 41.88], [3.14, 1.06, 41.88], [1.58, 3.33, 41.88], [1.58, 1.06, 39.65], [0.04, 3.33, 39.65], [4.68, 1.06, 39.65], [4.67, 3.33, 37.42], [3.14, 1.06, 37.42], [1.58, 3.33, 37.42], [1.58, 1.07, 35.19], [0.06, 3.33, 35.18], [4.68, 1.06, 35.2], [4.72, 3.35, 32.93], [3.16, 1.07, 32.98], [1.62, 3.33, 32.92], [1.68, 1.04, 30.69], [0.09, 3.35, 30.63], [4.82, 1.09, 30.8], [4.71, 7.89, 50.8], [3.05, 5.61, 50.63], [1.63, 7.88, 50.86], [1.57, 5.61, 48.56], [0.02, 7.89, 48.57], [4.68, 5.61, 48.58], [4.67, 7.89, 46.34], [3.14, 5.61, 46.34], [1.58, 7.89, 46.34], [1.58, 5.61, 44.11], [0.04, 7.89, 44.11], [4.68, 5.61, 44.11], [4.67, 7.89, 41.88], [3.14, 5.61, 41.88], [1.58, 7.89, 41.88], [1.58, 5.61, 39.65], [0.04, 7.89, 39.65], [4.68, 5.61, 39.65], [4.67, 7.89, 37.42], [3.14, 5.61, 37.42], [1.58, 7.89, 37.42], [1.58, 5.61, 35.18], [0.03, 7.88, 35.2], [4.68, 5.6, 35.2], [4.6, 7.88, 33.0], [3.12, 5.58, 32.98], [1.52, 7.91, 32.98], [1.62, 5.66, 30.76], [6.11, 7.89, 30.82], [4.72, 5.57, 30.67], [4.71, 12.44, 50.8], [3.05, 10.16, 50.63], [1.63, 12.44, 50.86], [1.57, 10.16, 48.56], [0.02, 12.44, 48.57], [4.68, 10.16, 48.58], [4.67, 12.44, 46.34], [3.14, 10.17, 46.34], [1.58, 12.44, 46.34], [1.58, 10.16, 44.11], [0.04, 12.44, 44.11], [4.68, 10.16, 44.11], [4.67, 12.44, 41.88], [3.14, 10.17, 41.88], [1.58, 12.44, 41.88], [1.58, 10.16, 39.65], [0.04, 12.44, 39.65], [4.68, 10.16, 39.65], [4.67, 12.44, 37.42], [3.14, 10.17, 37.42], [1.58, 12.44, 37.42], [1.55, 10.15, 35.21], [0.05, 12.44, 35.21], [4.65, 10.16, 35.21], [4.66, 12.45, 33.02], [3.08, 10.17, 32.99], [1.59, 12.39, 33.0], [1.57, 10.16, 30.63], [6.17, 12.45, 30.88], [4.68, 10.21, 30.83], [4.71, 17.0, 50.8], [3.05, 14.72, 50.63], [1.63, 16.99, 50.86], [1.57, 14.72, 48.56], [0.02, 16.99, 48.57], [4.68, 14.72, 48.58], [4.67, 17.0, 46.34], [3.14, 14.72, 46.34], [1.58, 17.0, 46.34], [1.58, 14.72, 44.11], [0.04, 17.0, 44.11], [4.68, 14.72, 44.11], [4.67, 17.0, 41.88], [3.14, 14.72, 41.88], [1.58, 17.0, 41.88], [1.58, 14.72, 39.65], [0.04, 17.0, 39.65], [4.68, 14.72, 39.65], [4.67, 17.0, 37.42], [3.14, 14.72, 37.42], [1.58, 17.0, 37.42], [1.58, 14.72, 35.2], [0.05, 17.0, 35.2], [4.69, 14.73, 35.22], [4.67, 16.99, 32.96], [3.15, 14.71, 33.02], [1.57, 17.0, 32.99], [1.65, 14.66, 30.86], [0.04, 17.03, 30.75], [4.74, 14.69, 30.66]], "relaxed_positions_A": [[4.9, 2.94, 6.74], [5.08, 4.74, 7.87], [5.09, 7.51, 8.97], [2.02, 3.93, 8.06], [4.99, 1.71, 9.42], [4.45, 4.7, 10.15], [1.82, 1.35, 10.28], [2.81, 6.13, 10.65], [3.12, 0.0, 11.48], [0.05, 5.98, 12.49], [0.0, 0.0, 12.59], [3.15, 3.08, 12.66], [6.15, 9.05, 13.74], [0.13, 3.16, 14.02], [4.77, 7.72, 14.86], [1.51, 4.5, 15.14], [1.6, 7.63, 16.21], [4.64, 4.55, 16.29], [1.6, 1.48, 16.37], [1.51, 4.61, 17.45], [4.77, 1.39, 17.73], [0.13, 5.95, 18.56], [6.15, 0.06, 18.84], [3.15, 6.03, 19.92], [3.1, 0.0, 20.0], [0.05, 3.08, 20.08], [3.05, 9.05, 21.15], [3.22, 3.16, 21.43], [1.68, 7.72, 22.27], [4.6, 4.5, 22.55], [4.65, 7.63, 23.68], [1.58, 4.59, 23.65], [4.61, 1.48, 23.75], [4.67, 4.52, 24.82], [1.45, 1.68, 25.17], [3.33, 5.8, 26.02], [2.87, 0.31, 26.13], [0.32, 5.63, 27.15], [5.99, 18.17, 27.29], [3.43, 3.09, 27.81], [1.34, 9.59, 27.75], [1.22, 7.86, 29.08], [1.81, 12.05, 6.74], [1.99, 13.85, 7.87], [2.0, 16.62, 8.97], [5.11, 13.04, 8.06], [1.9, 10.82, 9.42], [1.36, 13.8, 10.15], [4.91, 10.46, 10.28], [5.9, 15.24, 10.65], [0.03, 9.11, 11.48], [3.15, 15.08, 12.49], [3.1, 9.11, 12.59], [0.05, 12.19, 12.66], [3.05, 18.16, 13.74], [3.22, 12.27, 14.02], [1.68, 16.82, 14.86], [4.6, 13.61, 15.14], [4.69, 16.74, 16.21], [1.55, 13.66, 16.29], [4.69, 10.59, 16.37], [4.6, 13.72, 17.45], [1.68, 10.5, 17.73], [3.22, 15.06, 18.56], [3.05, 9.16, 18.84], [0.05, 15.14, 19.92], [0.0, 9.11, 20.0], [3.15, 12.19, 20.08], [6.15, 18.16, 21.15], [0.13, 12.27, 21.43], [4.77, 16.82, 22.27], [1.51, 13.61, 22.55], [1.54, 16.76, 23.64], [4.66, 13.56, 23.73], [1.71, 10.58, 23.89], [1.55, 13.72, 24.87], [4.81, 10.54, 25.32], [0.13, 14.98, 26.02], [0.11, 9.04, 25.96], [3.17, 15.27, 27.17], [4.17, 8.26, 28.1], [5.77, 12.21, 27.81], [2.92, 18.18, 28.37], [1.52, 16.74, 29.21], [4.69, 3.33, 50.84], [3.03, 1.05, 50.67], [1.61, 3.32, 50.9], [1.55, 1.05, 48.6], [0.0, 3.33, 48.6], [4.66, 1.05, 48.62], [4.65, 3.33, 46.38], [3.12, 1.05, 46.38], [1.56, 3.33, 46.38], [1.56, 1.05, 44.15], [0.02, 3.33, 44.15], [4.66, 1.05, 44.15], [4.65, 3.33, 41.92], [3.12, 1.05, 41.92], [1.56, 3.33, 41.92], [1.56, 1.05, 39.69], [0.02, 3.33, 39.69], [4.66, 1.05, 39.69], [4.65, 3.33, 37.46], [3.12, 1.05, 37.46], [1.56, 3.33, 37.45], [1.57, 1.07, 35.22], [0.03, 3.33, 35.22], [4.67, 1.06, 35.22], [4.68, 3.36, 32.97], [3.14, 1.07, 33.02], [1.59, 3.33, 32.94], [1.7, 1.03, 30.72], [0.09, 3.31, 30.72], [4.86, 1.07, 30.86], [4.69, 7.88, 50.84], [3.03, 5.6, 50.67], [1.61, 7.88, 50.9], [1.55, 5.6, 48.6], [0.0, 7.88, 48.6], [4.66, 5.6, 48.62], [4.65, 7.88, 46.38], [3.12, 5.61, 46.38], [1.56, 7.88, 46.38], [1.56, 5.61, 44.15], [0.02, 7.88, 44.15], [4.66, 5.6, 44.15], [4.65, 7.88, 41.92], [3.12, 5.61, 41.92], [1.56, 7.88, 41.92], [1.56, 5.61, 39.69], [0.02, 7.88, 39.69], [4.66, 5.6, 39.69], [4.65, 7.88, 37.46], [3.12, 5.61, 37.46], [1.56, 7.88, 37.45], [1.55, 5.6, 35.22], [0.01, 7.87, 35.24], [4.65, 5.6, 35.24], [4.59, 7.86, 33.03], [3.07, 5.59, 33.02], [1.51, 7.9, 33.01], [1.62, 5.67, 30.77], [6.12, 7.88, 30.88], [4.7, 5.57, 30.71], [4.69, 12.44, 50.84], [3.03, 10.16, 50.67], [1.61, 12.43, 50.9], [1.55, 10.16, 48.6], [0.0, 12.43, 48.6], [4.66, 10.16, 48.62], [4.65, 12.44, 46.38], [3.12, 10.16, 46.38], [1.56, 12.44, 46.38], [1.56, 10.16, 44.15], [0.02, 12.44, 44.15], [4.66, 10.16, 44.15], [4.65, 12.44, 41.92], [3.12, 10.16, 41.92], [1.56, 12.44, 41.92], [1.56, 10.16, 39.69], [0.02, 12.44, 39.69], [4.66, 10.16, 39.69], [4.65, 12.44, 37.46], [3.12, 10.16, 37.46], [1.56, 12.44, 37.45], [1.54, 10.15, 35.25], [0.03, 12.44, 35.25], [4.64, 10.15, 35.24], [4.65, 12.45, 33.03], [3.06, 10.17, 33.03], [1.59, 12.39, 33.02], [1.54, 10.12, 30.71], [6.13, 12.44, 30.96], [4.65, 10.2, 30.85], [4.69, 16.99, 50.84], [3.03, 14.71, 50.67], [1.61, 16.99, 50.9], [1.55, 14.71, 48.6], [0.0, 16.99, 48.6], [4.66, 14.71, 48.62], [4.65, 16.99, 46.38], [3.12, 14.71, 46.38], [1.56, 16.99, 46.38], [1.56, 14.71, 44.15], [0.02, 16.99, 44.15], [4.66, 14.71, 44.15], [4.65, 16.99, 41.92], [3.12, 14.71, 41.92], [1.56, 16.99, 41.92], [1.56, 14.71, 39.69], [0.02, 16.99, 39.69], [4.66, 14.71, 39.69], [4.65, 16.99, 37.46], [3.12, 14.71, 37.46], [1.56, 16.99, 37.45], [1.56, 14.71, 35.23], [0.04, 17.0, 35.24], [4.66, 14.72, 35.25], [4.64, 16.97, 33.0], [3.11, 14.71, 33.06], [1.56, 17.01, 33.03], [1.62, 14.68, 30.9], [0.04, 17.02, 30.84], [4.71, 14.69, 30.68]], "largest_force_eV_per_A": 0.021}, "notes_on_the_results": {"warnings": ["The slab of Ba₃P₄ carries a field, by which its levels are put 0.27 eV higher at the interface than in its middle. The values are less sure for that.", "Alone, the slab of Ba₃P₄ has states deep in its gap, as a face that isn't fully reconstructed does. Its bare levels, the dipole and the work may therefore be far from a real surface's, and so may the line-up where the crystals hardly bond.", "The joined cell has rearranged, moving an atom of P in Ba₃P₄ by 2.7 Å, and another search could end elsewhere.", "Alone, the slab of Ba₃P₄ has rearranged, moving an atom of P by 2.4 Å. Its bare levels are that slab's, and the work is measured against it.", "The method joins the film to the table's slab again only where under 0.5 J/m² of work is left, so this joined cell is the search's own, and may not be the lowest. A lower one would have a higher work, and could have another line-up and dipole.", "The comparison with measurements had each search's own bare slabs and joined cell, so it doesn't test a work that is found this way."]}, "run_times": ["structure search with the learned potential PET-MAD and D3 (204 atoms): 374 s on 16 vCPUs (AMD EPYC).", "r²SCAN+rVV10 potentials and edges of a bulk crystal in our DFT code, 2 runs (3 to 14 atoms): 6 to 18 s each on 16 vCPUs (AMD EPYC, Intel Xeon).", "HSE06 band edges of a bulk crystal in our DFT code (14 atoms): 19 s on 16 vCPUs (AMD EPYC).", "HSE06 band edges of a bulk crystal in our DFT code (3 atoms): 18 s on 16 vCPUs (AMD EPYC).", "r²SCAN+rVV10 relaxation of a slab in our DFT code, 3 runs (84 to 204 atoms): 168 to 2,979 s each on 16 vCPUs (AMD EPYC).", "r²SCAN+rVV10 single point of a slab in our DFT code, 3 runs (84 to 204 atoms): 73 to 844 s each on 16 vCPUs (AMD EPYC).", "r²SCAN+rVV10 single point of the table's slab in our DFT code (84 atoms): 169 s on 16 vCPUs (Intel Xeon).", "HSE06 band edges of Ba₃P₄, at listed points and over the zone, in our DFT code (14 atoms): 31 s on 16 vCPUs (AMD EPYC).", "HSE06 band edges of TbNiSb, at listed points and over the zone, in our DFT code (3 atoms): 11 s on 16 vCPUs (AMD EPYC)."]}